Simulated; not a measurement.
{"property": "how strain changes a point defect's energies", "host": "anatase TiO2", "formula": "TiO2", "defect": "Y on a site of Ti paired with an interstitial H", "symbol": "Y_Ti–H_i", "method": "Plane-wave PAW DFT, in a supercell of 162 sites with one k-point away from Γ, Gaussian smearing of 0.01 eV and no symmetry, at 0 K and without vibrations, dispersion or spin–orbit coupling. Each charge starts from its own lowest site, structure and spin, which a search of many sites, rebonded shapes and random moves had found in r²SCAN and HSE06, without strain and with an older build. HSE06 relaxed the atoms to 0.005 eV/Å without strain, and to 0.01 at each strain of the series. DD-r²SCAN and r²SCAN each moved the atoms again, without strain. Each method has its own lattice and elastic constants, and its cutoff's middle is 510 eV in HSE06, 570 eV in DD-r²SCAN and 570 eV in r²SCAN. DD-r²SCAN is a dielectric-dependent global hybrid on r²SCAN, whose 16.6% of exact exchange is the inverse of r²SCAN's optical permittivity. Each relaxed cell was searched for lower electronic states. A strained one starts from the unstrained structure and magnetic order, so another form may come lower under strain. Dipoles come from the stress less the perfect supercell's, averaged over the defect's own symmetry.", "known_error": "Against measurements, and as a share of their mean size, HSE06 missed the volumes of 12 dopants in Si, Ge, GaAs and diamond by 20% on average, the pressure shifts of 16 levels in Si, Ge, GaAs and InP by 19%, and the traceless dipoles of 6 defects in Si and diamond by 26%, with every clear sign right. Most of those levels' shifts are largely the band's own. No other host was checked, and so no oxide or nitride.", "definitions": "Strain and stress are positive in tension. The conventional cell's a lies along x and its b in the plane of x and y, and tensors are listed as xx, yy, zz, yz, xz and xy. The elastic dipole is minus the formation energy's slope in the strain, with the atoms' chemical potentials fixed. The relaxation volume is that energy's slope in the pressure, where 1 Å³ is 6.24 meV/GPa. It's the crystal's change of volume at a fixed number of sites. An atom's listed neighbours are only its nearest, and may leave out bonds that are over about a tenth longer. Under biaxial strain the crystal is a film on the named plane with a free face, and under uniaxial stress a bar along the named direction with free sides, both by linear elasticity. Slopes are for the printed orientation under each equivalent plane or direction. The series takes at each sign the one that lowers the energy most, as if the defect could turn. The values hold only for the printed form and its copies under the host's symmetry. Any form on an unlike site or along an unlike bond wasn't strained, though it can lie close in energy and have slopes of the other sign.", "notes": ["This host's static permittivity grows quickly under tension, and its inverse is extrapolated linearly, so charged states' values there are less sure.", "By the search it can also take the charge +1, at which it wasn't strained."], "host_crystal": {"space_group": "I4_1/amd", "a_b_c_Å": {"HSE06": [3.759, 3.759, 9.586], "DD-r²SCAN": [3.758, 3.758, 9.541], "r²SCAN": [3.777, 3.777, 9.581]}, "volume_per_atom_Å3": {"HSE06": 11.29, "DD-r²SCAN": 11.23, "r²SCAN": 11.39}, "bulk_modulus_GPa": {"HSE06": 201, "DD-r²SCAN": 204, "r²SCAN": 189}, "elastic_constants_in_HSE06_GPa": {"C11": 371, "C12": 164, "C13": 159, "C33": 227, "C44": 53, "C66": 67}, "band_gap_eV": {"HSE06": 3.71, "DD-r²SCAN": 4.0, "r²SCAN": 2.52}, "gap_under_pressure_meV_per_GPa": {"HSE06": -1.3, "DD-r²SCAN": -1.5, "r²SCAN": -3.4}}, "states": [{"charge": 0, "net_spin_μB": 0, "structure_in_HSE06": {"point_group_within_0.1_Å": "m", "in_words": "One Y has 6 O at 2.11 to 2.28 Å, and lies on a site of Ti, which in the perfect crystal has 6 neighbours at a mean 1.94 Å. One H lies between the sites, with 1 O at 0.97 Å. The host's other largest moves are O by 0.40 Å.", "nearest_atoms_Å": ["Y 0.00 -0.59 -1.25", "H 0.00 0.59 1.24", "O 0.01 -0.35 1.01", "O 0.01 -2.61 -1.85", "O 0.01 1.45 -1.84", "O 2.06 -0.61 -0.70", "O -2.07 -0.60 -0.71", "O 0.00 -0.58 -3.48"]}, "Bader_charges_and_volumes_in_HSE06": "Y +2.27 e and 11.8 Å³; H +0.61 e and 1.8 Å³; the perfect host's O -1.23 e and 13.6 Å³; the perfect host's Ti +2.45 e and 6.8 Å³", "elastic_dipole_eV": {"HSE06": [28.1, 20.9, 19.3, 1.0, 0.0, 0.0], "DD-r²SCAN": [28.7, 21.1, 19.5, 1.1, 0.0, 0.0], "r²SCAN": [27.2, 20.0, 18.2, 1.0, 0.0, 0.0]}, "relaxation_volume_Å3": {"HSE06": 17.0, "DD-r²SCAN": 16.9, "r²SCAN": 17.0}, "slopes_of_the_formation_energy": {"meV_per_%_of_biaxial_strain": {"(0 0 1)": {"HSE06": -220, "DD-r²SCAN": -225, "r²SCAN": -206}}, "meV_per_%_of_strain_under_uniaxial_stress": {"[1 0 0]": {"HSE06": -131, "DD-r²SCAN": -136, "r²SCAN": -126}, "[0 1 0]": {"HSE06": -44, "DD-r²SCAN": -45, "r²SCAN": -41}}}}], "agreement_of_the_methods": "Each of the defect's volumes and slopes has 3 methods. Of the 4 that aren't close to zero, they agree on every sign, and their range is a median 8% of the largest size.", "series_in_HSE06": {"hydrostatic_pressure": {"volume_change_%": [-1.5, 0.0, 1.5], "pressure_GPa": [3.09, 0.0, -2.93], "band_gap_eV": [3.703, 3.708, 3.711], "charge_0": {"change_in_formation_energy_meV": [321, 0, -319], "mean_distance_from_Y_to_its_6_nearest_O_Å": [2.16, 2.17, 2.181], "mean_distance_from_H_to_its_1_nearest_O_Å": [0.966, 0.967, 0.967]}}, "biaxial_strain_on_(0 0 1)": {"strain_%": [-2.0, -1.0, 0.0, 1.0, 2.0], "stress_GPa": [-6.25, -3.12, 0.0, 3.17, 6.36], "volume_change_per_unit_strain": 0.6, "band_gap_eV": [3.934, 3.819, 3.708, 3.61, 3.522], "charge_0": {"change_in_formation_energy_meV": [445, 222, 0, -217, -429], "mean_distance_from_Y_to_its_6_nearest_O_Å": [2.16, 2.165, 2.17, 2.176, 2.182], "mean_distance_from_H_to_its_1_nearest_O_Å": [0.968, 0.967, 0.967, 0.966, 0.965]}}, "uniaxial_stress_along_[1 0 0]_unless_another_is_named": {"strain_%": [-1.0, 0.0, 1.0], "stress_GPa": [-2.52, 0.0, 2.47], "volume_change_per_unit_strain": 0.24, "band_gap_eV": [3.755, 3.708, 3.671], "charge_0": {"direction": ["[0 1 0]", null, "[1 0 0]"], "change_in_formation_energy_meV": [49, 0, -128], "mean_distance_from_Y_to_its_6_nearest_O_Å": [2.169, 2.17, 2.173], "mean_distance_from_H_to_its_1_nearest_O_Å": [0.967, 0.967, 0.966]}}}, "run_times": ["HSE06 relaxation and search for lower states of the perfect supercell, in the DFT code (162 atoms): 39 s on one H200.", "HSE06 relaxation and search for lower states, in the DFT code (163 atoms): 39 s on one H100.", "HSE06 relaxations and searches for lower states under strain of the perfect supercell, in the DFT code, 3 runs (162 atoms): 61 to 113 s each on one H200.", "HSE06 relaxations and searches for lower states under strain of the perfect supercell, in the DFT code (162 atoms): 71 s on one H100.", "HSE06 relaxations and searches for lower states under strain, in the DFT code (163 atoms): 252 s on one H100.", "DD-r²SCAN relaxation and search for lower states of the perfect supercell, in the DFT code (162 atoms): 51 s on one H200.", "DD-r²SCAN relaxation and search for lower states, in the DFT code (163 atoms): 59 s on one H100.", "r²SCAN relaxation and search for lower states of the perfect supercell, in the DFT code (162 atoms): 199 s on 8 vCPUs (AMD EPYC).", "r²SCAN relaxation and search for lower states, in the DFT code (163 atoms): 358 s on 8 vCPUs (AMD EPYC)."]}